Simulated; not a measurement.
{"formula": "Ga2PoSe2", "space_group": "I4_1md", "property": "band gap", "method": {"name": "HSE06, without phonons or spin–orbit coupling, but for the values that name the coupling", "program": "dft", "known_error": "We have no test against measurement on compounds of Po or At, and in our tests on 56 of Tl, Pb or Bi, HSE06 without spin–orbit coupling missed the measured gap by 0.5 eV on average, and was usually too wide."}, "notes": ["The change that spin–orbit coupling makes to the gap is from HSE06 made self-consistent with it.", "In our tests on 16 gaps under 4 eV, HSE06 with the coupling was 0.2 eV narrower than measured on average, and it can be 1 eV narrower in an ionic crystal.", "Coordinates of k are in the reciprocal axes of the conventional cell.", "The remaining notes are on the crystal's structure and ground state.", "Nearly all the compounds of Po from which the hull is built are copies of like elements' compounds, so a missing competing phase is likelier than usual."], "structure": {"cell": {"a": 7.372, "c": 10.564}, "sites": [["Ga", "8b", 0, 0.2228, 0], ["Po", "4a", 0, 0, 0.5886], ["Se", "8b", 0, 0.2519, 0.228]], "relaxed_in": "r²SCAN+rVV10", "starting_structure": "a guess, made by putting other elements into another crystal's structure, with its cell estimated from like compounds, by learned potentials and a fit to DFT's volumes"}, "values": {"band_gap_eV": 2.13, "gap_type": "indirect", "valence_top_at": "Γ", "conduction_bottom_at": "zone-boundary point k = (0.5, 0, 0.5)", "least_direct_gap_eV": 2.26, "least_direct_gap_at": "Γ", "band_gap_with_spin_orbit_eV": 1.71, "least_direct_gap_with_spin_orbit_eV": 1.75}, "ground_state": {"method": "r²SCAN+rVV10", "program": "dft", "energy_above_hull_meV_per_atom": 0, "band_gap_eV": 1.68, "band_gap_with_spin_orbit_eV": 1.31, "magnetic_order": "none"}, "run_times": {"this_property": ["HSE06 single point with band energies, 2 runs (10 atoms): 17 s (16 k-points, bands at 2 k-points) and 43 s (3×3×3 k-mesh, bands at 3 k-points) on 16 vCPUs.", "HSE06+SOC single point with band energies (10 atoms, 16 k-points, bands at 2 k-points): 3.5 min on 32 vCPUs (AMD EPYC).", "Together these used 2.1 vCPU-hours."]}}